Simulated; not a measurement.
{"material": "P6₃/mmc Ti₂AlN(0001) on P2₁2₁2₁ KAs(010)", "family": "metals on semiconductors and insulators", "design": {"substrate": "KAs", "film": "Ti2AlN", "fit": 1}, "method": "One abrupt interface between two stoichiometric slabs in vacuum, at 0 K, with the film strained to the substrate. Indices are on the axes of each space group's standard setting. Each crystal was relaxed beforehand in r²SCAN+rVV10 in VASP. The learned potential PET-MAD ranked its faces and endings, and with D3 chose the arrangement, and but for magnetic metals and some other magnets set the film's thinning and inner displacements and each slab's far face, which DFT holds as they are. r²SCAN+rVV10 in our DFT code (PAW, 480 eV, dipole correction) relaxed up to 6 Å on each side of the interface, and the same atoms of each slab alone, for up to three pairs of endings. The values are those of the pair with the highest work of separation less the cost of its two cuts, which is the potential's less what the bare slabs gain in DFT. Band edges are those of the unstrained bulk crystals in HSE06, plus any spin–orbit shift from r²SCAN in VASP, lined up by the atoms' potentials in each slab's middle, and followed to the interface along any field there.", "check_against_measurements": {"summary": "The barriers were compared with published measurements on 249 pairs, whatever face was measured and with a pair's two barriers related by its measured gap, and were 0.45 eV off for electrons and 0.53 for holes (root mean square), with the largest misses on wide gaps. Their differences between two substrates under one metal beat predicting none, though for electrons only narrowly without the gaps of over 5 eV, but those between two metals on one substrate didn't: they were 0.44 eV off against 0.38, though 70% of those measured at 0.2 eV or more had the right sign. The works were compared with those of 62 pairs, mostly from liquid drops on ceramics or glass and then raised by 28% (the median by which the solid metals' calculated surface energies exceed their liquids' measured surface tensions), and were 0.76 J/m² too high on average, most of all on nitrides, SiC and diamond, and their differences were worse than predicting none (1.04 against 0.54 J/m²). The dipole is unchecked. Where two metals' barriers were calculated to differ by 0.65 eV or more, the measured difference was typically a third of that, so a ranking of metals is the calculation's, and may not hold in real contacts. The 25 electron barriers that were calculated at 0.6 eV or less, with 1.5 eV or more for holes, were 0.5 eV too low on average. About a fifth of the library was added after this comparison: most of its magnets, ordered alloys and semimetals, every crystal of over 24 atoms, and those with Pr, Nd or a noble gas. Eleven electron barriers with those metals, seven of them Cr's, were then 0.77 eV off, or 0.43 without Cr on BN, which was 2.2 eV too low. Three more were stopped unfinished.", "properties": {"electron barrier": {"bar": "missed, with an error in a change of substrate of 0.63 eV, against a bar of 0.40 and 1.31 for predicting no change", "least_change_taken_as_resolved": "0.65 eV"}, "hole barrier": {"bar": "missed, with an error in a change of substrate of 0.80 eV, against a bar of 0.40 and 1.71 for predicting no change", "least_change_taken_as_resolved": "0.8 eV"}}, "failed": {"a barrier's change between two metals on one substrate": "an error of 0.44 eV, against a bar of 0.40 and 0.38 for predicting no change", "work of separation": "an error in a change of 1.04 J/m², against a bar of 0.45 and 0.54 for predicting no change"}}, "known_limit": "Against measurements of liquid metals on crystals with a gap, this method's works of separation did worse than predicting no change. They are those of ideal, clean faces, and can be many times the measured ones, above all on diamond, SiC and nitrides.", "warnings": ["Nothing tests how far the two crystals would react in time, or whether this interface could be grown. Other faces, endings or oxygen contents can give very different values."], "caution": "Some of these results are doubtful; see the notes after them.", "substrate": {"formula": "KAs", "space_group": "P2_12_12_1", "lattice_lengths_A": [6.401, 6.633, 11.551], "face": "(010)", "cells_in_the_ending": 1, "outer_planes_before_relaxing": "K, As at 1.1 Å, KAs at 1.8 Å, KAs at 2.9 Å (the cut goes through a plane of K₂As, and leaves it partly filled, with K)", "on_the_relaxed_bare_face": "each element's outermost atom lies at a depth of 0.0 Å for K and 1.1 Å for As", "hse06_gap_eV": 1.35, "r2scan_rvv10_gap_without_spin_orbit_coupling_eV": 1.0, "spin_orbit_coupling_included": true, "bare_ionisation_energy_eV": 2.35, "bare_electron_affinity_eV": 1.01}, "film": {"formula": "Ti2AlN", "space_group": "P6_3/mmc", "lattice_lengths_A": [2.975, 2.975, 13.605], "face": "(0001)", "cells_in_the_ending": 1, "outer_planes_before_relaxing": "Ti, N at 1.2 Å, Ti at 2.3 Å", "on_the_relaxed_bare_face": "each element's outermost atom lies at a depth of 0.0 Å for Ti, 1.1 Å for N and 4.5 Å for Al", "note": "The lattice lengths are the unstrained crystal's, and the bare levels the strained film's.", "bare_work_function_eV": 4.89}, "fit": "19 cells of Ti₂AlN(0001) on 2 of KAs(010), with [8-1-70] along [100], in 147.9 Å² and 264 atoms; the film is strained by +2.9% and −1.3% in the plane and −0.4% along its normal", "values": {"electron_barrier_eV": 1.05, "hole_barrier_eV": 0.29, "work_of_separation_J_per_m2": 1.92, "shortest_distance_across_A": 2.46, "interface_dipole_eV": 2.83}, "standard_errors": {}, "definitions": {"electron_barrier_eV": "The substrate's conduction edge less the Fermi level.", "hole_barrier_eV": "The Fermi level less the substrate's valence edge.", "work_of_separation_J_per_m2": "The energy to part the interface into two relaxed slabs, with the film still strained.", "shortest_distance_across_A": "The shortest distance between an atom of the substrate and one of the film.", "interface_dipole_eV": "How far joining raises the film's levels against the substrate's, from where a common vacuum level puts them."}, "search": ["the learned potential PET-MAD, with D3's dispersion, relaxed 64 placings of 2 pairs of endings, and has a work of separation of 1.77 J/m² for this one", "KAs ends, before relaxing and in one cell of its face, in K, As at 1.1 Å, KAs at 1.8 Å, KAs at 2.9 Å (the cut goes through a plane of K₂As, and leaves it partly filled, with K)", "Ti₂AlN ends, before relaxing and in one cell of its face, in Ti, N at 1.2 Å, Ti at 2.3 Å"], "other_endings": ["in the same DFT with Ti₂AlN ending in Al, Ti at 2.2 Å, which ranks 1.64 J/m² behind: electron barrier 1.15 eV, hole barrier 0.20 eV, dipole +1.90 eV and work of separation 0.28 J/m², with a bare work function of 4.06 eV for Ti₂AlN and Al–K nearest across (its joined cell's furthest atom, of K, moved 0.79 Å; less sure, for charge in r²SCAN's own bands)"], "bonding": "shortest distance across 2.46 Å (Ti–As, the film's atom first); contacts within 1.17 times their covalent radii and 0.7 Å of both atoms' shortest: Ti–As 10.1 per nm² at 2.46–3.12 Å, Ti–K 4.1 per nm² at 3.31–4.18 Å", "structure": {"cell_A": [[-12.803, 0.0, 0.0], [-6.401, -11.551, 0.0], [0.0, 0.0, 50.4]], "symbols": "K As K As As K K As As K K As As K K As As K K As As K K As As K K As As K K As As K K As As K K As As K K As As K K As As K K As As K As K K As K As As K K As As K K As As K K As As K K As As K K As As K K As As K K As As K K As As K K As As K K As As K K As As K K As As K As K Al Ti N Ti Al Ti N Ti Al Ti N Ti Al Ti N Ti Al Ti N Ti Al Ti N Ti Al Ti N Ti Al Ti N Ti Al Ti N Ti Al Ti N Ti Al Ti N Ti Al Ti N Ti Al Ti N Ti Al Ti N Ti Al Ti N Ti Al Ti N Ti Al Ti N Ti Al Ti N Ti Al Ti N Ti Al Ti N Ti Al Ti N Ti Al Ti N Ti Al Ti N Ti Al Ti N Ti Al Ti N Ti Al Ti N Ti Al Ti N Ti Al Ti N Ti Al Ti N Ti Al Ti N Ti Al Ti N Ti Al Ti N Ti Al Ti N Ti Al Ti N Ti Al Ti N Ti Al Ti N Ti Al Ti N Ti Al Ti N Ti", "substrate_atoms": 112, "positions_from_the_learned_potential_A": [[-9.99, -5.19, 6.61], [-6.84, -5.48, 7.68], [-8.27, -8.36, 8.4], [-11.6, -7.15, 8.58], [-8.42, -4.5, 9.38], [-11.71, -3.45, 9.68], [-8.93, -0.99, 9.87], [-10.03, -6.2, 10.23], [-12.19, -0.41, 10.92], [-6.95, -6.75, 11.36], [-10.7, -9.14, 11.47], [-7.49, -10.28, 11.71], [-10.7, -1.32, 12.68], [-7.49, -2.48, 12.86], [-10.22, -4.81, 13.15], [-9.01, -11.17, 13.45], [-7.0, -5.4, 14.29], [-12.18, -10.59, 14.59], [-8.52, -8.25, 14.89], [-11.71, -7.09, 15.05], [-8.51, -4.46, 16.01], [-11.72, -3.3, 16.17], [-8.98, -0.96, 16.47], [-10.2, -6.15, 16.77], [-12.21, -0.38, 17.61], [-7.02, -6.74, 17.91], [-10.69, -9.07, 18.2], [-7.49, -10.24, 18.36], [-10.69, -1.31, 19.33], [-7.49, -2.48, 19.49], [-10.22, -4.81, 19.79], [-9.01, -11.17, 20.09], [-7.0, -5.4, 20.92], [-12.18, -10.59, 21.22], [-8.52, -8.25, 21.52], [-11.71, -7.09, 21.68], [-8.51, -4.46, 22.65], [-11.72, -3.3, 22.81], [-8.98, -0.96, 23.1], [-10.2, -6.15, 23.4], [-12.21, -0.38, 24.24], [-7.02, -6.74, 24.54], [-10.71, -9.15, 24.59], [-7.46, -10.14, 24.74], [-10.66, -0.78, 26.18], [-7.09, -1.52, 27.16], [-9.55, -3.94, 25.78], [-8.89, -10.8, 26.6], [-6.61, -4.82, 26.93], [-4.13, -0.08, 29.22], [-9.13, -7.43, 27.64], [-12.06, -5.26, 27.19], [-7.22, -1.86, 30.64], [-11.44, -2.75, 29.27], [-10.31, -6.43, 30.67], [-8.13, -4.62, 29.49], [-3.58, -5.19, 6.61], [-13.24, -5.48, 7.68], [-14.68, -8.36, 8.4], [-5.2, -7.15, 8.58], [-14.82, -4.5, 9.38], [-5.31, -3.45, 9.68], [-2.52, -0.99, 9.87], [-3.63, -6.2, 10.23], [-5.79, -0.41, 10.92], [-13.35, -6.75, 11.36], [-17.1, -9.14, 11.47], [-13.89, -10.28, 11.71], [-4.3, -1.32, 12.68], [-13.89, -2.48, 12.86], [-3.82, -4.81, 13.15], [-15.41, -11.17, 13.45], [-13.4, -5.4, 14.29], [-18.58, -10.59, 14.59], [-14.92, -8.25, 14.89], [-5.31, -7.09, 15.05], [-14.91, -4.46, 16.01], [-5.31, -3.3, 16.17], [-2.58, -0.96, 16.47], [-3.79, -6.15, 16.77], [-5.81, -0.38, 17.61], [-13.42, -6.74, 17.91], [-17.09, -9.07, 18.2], [-13.89, -10.24, 18.36], [-4.29, -1.31, 19.33], [-13.89, -2.48, 19.49], [-3.82, -4.81, 19.79], [-15.41, -11.17, 20.09], [-13.4, -5.4, 20.92], [-18.58, -10.59, 21.22], [-14.92, -8.25, 21.52], [-5.31, -7.09, 21.68], [-14.91, -4.46, 22.65], [-5.31, -3.3, 22.81], [-2.58, -0.96, 23.1], [-3.79, -6.15, 23.4], [-5.81, -0.38, 24.24], [-13.42, -6.74, 24.54], [-17.24, -8.95, 24.9], [-13.82, -10.12, 24.88], [-4.12, -1.01, 25.97], [-13.66, -2.21, 26.51], [-3.59, -4.46, 26.01], [-15.37, -10.6, 26.72], [-14.18, -5.18, 28.24], [-6.2, -10.21, 28.8], [-15.82, -8.15, 29.05], [-5.83, -6.82, 27.96], [-14.23, -4.33, 30.64], [-4.44, -3.96, 29.26], [-5.71, -6.78, 30.59], [-12.62, -8.03, 29.02], [-9.94, -3.23, 43.79], [-8.23, -3.44, 41.57], [-8.9, -1.82, 40.41], [-9.91, -3.24, 39.25], [-8.21, -3.45, 37.05], [-9.91, -3.24, 34.84], [-8.91, -1.81, 33.72], [-8.22, -3.4, 32.6], [-4.89, -3.84, 43.79], [-3.18, -4.05, 41.57], [-3.85, -2.43, 40.41], [-4.86, -3.85, 39.25], [-3.16, -4.06, 37.05], [-4.84, -3.85, 34.84], [-3.83, -2.41, 33.74], [-3.16, -4.03, 32.58], [-7.58, -5.05, 43.79], [-5.88, -5.27, 41.57], [-6.54, -3.65, 40.41], [-7.55, -5.07, 39.25], [-5.85, -5.28, 37.05], [-7.55, -5.07, 34.84], [-6.55, -3.62, 33.73], [-5.87, -5.25, 32.59], [-12.64, -4.44, 43.79], [-10.93, -4.66, 41.57], [-11.6, -3.04, 40.41], [-12.6, -4.46, 39.25], [-10.91, -4.67, 37.05], [-12.59, -4.46, 34.84], [-11.59, -3.03, 33.73], [-10.88, -4.68, 32.55], [-15.33, -5.66, 43.79], [-13.62, -5.88, 41.57], [-14.29, -4.25, 40.41], [-15.3, -5.68, 39.25], [-13.6, -5.88, 37.05], [-15.3, -5.69, 34.83], [-14.28, -4.26, 33.75], [-13.61, -5.91, 32.59], [-5.23, -6.87, 43.79], [-16.32, -7.09, 41.57], [-4.19, -5.47, 40.41], [-5.19, -6.89, 39.25], [-16.3, -7.1, 37.05], [-5.19, -6.91, 34.83], [-4.18, -5.47, 33.7], [-16.34, -7.1, 32.54], [-10.28, -6.27, 43.79], [-8.57, -6.48, 41.57], [-9.24, -4.86, 40.41], [-10.25, -6.28, 39.25], [-8.55, -6.49, 37.05], [-10.24, -6.3, 34.85], [-9.24, -4.88, 33.71], [-8.53, -6.5, 32.56], [-12.98, -7.48, 43.79], [-11.27, -7.7, 41.57], [-11.94, -6.08, 40.41], [-12.94, -7.5, 39.25], [-11.24, -7.71, 37.05], [-12.95, -7.52, 34.85], [-11.92, -6.08, 33.71], [-11.27, -7.72, 32.59], [-15.67, -8.7, 43.79], [-13.96, -8.92, 41.57], [-14.63, -7.29, 40.41], [-15.64, -8.72, 39.25], [-13.94, -8.92, 37.05], [-15.65, -8.72, 34.83], [-14.64, -7.32, 33.71], [-13.97, -8.92, 32.53], [-5.56, -9.91, 43.79], [-16.66, -10.13, 41.57], [-17.33, -8.51, 40.41], [-5.53, -9.93, 39.25], [-16.64, -10.14, 37.05], [-5.54, -9.94, 34.82], [-17.33, -8.52, 33.68], [-16.66, -10.15, 32.54], [-7.92, -8.09, 43.79], [-6.21, -8.31, 41.57], [-6.88, -6.69, 40.41], [-7.89, -8.11, 39.25], [-6.19, -8.32, 37.05], [-7.89, -8.13, 34.83], [-6.86, -6.7, 33.73], [-6.23, -8.35, 32.55], [-10.62, -9.31, 43.79], [-8.91, -9.52, 41.57], [-9.58, -7.9, 40.41], [-10.58, -9.32, 39.25], [-8.89, -9.53, 37.05], [-10.59, -9.34, 34.84], [-9.57, -7.91, 33.7], [-8.91, -9.56, 32.54], [-13.31, -10.52, 43.79], [-11.6, -10.74, 41.57], [-12.27, -9.12, 40.41], [-13.28, -10.54, 39.25], [-11.58, -10.75, 37.05], [-13.3, -10.54, 34.84], [-12.3, -9.15, 33.73], [-11.61, -10.74, 32.56], [-9.61, -0.19, 43.79], [-7.9, -0.4, 41.57], [-14.97, -10.33, 40.41], [-9.57, -0.2, 39.25], [-7.88, -0.41, 37.05], [-9.59, -0.2, 34.84], [-14.99, -10.31, 33.72], [-7.91, -0.4, 32.57], [-8.26, -11.13, 43.79], [-6.55, -11.35, 41.57], [-7.22, -9.73, 40.41], [-8.22, -11.15, 39.25], [-6.53, -11.36, 37.05], [-8.23, -11.16, 34.84], [-7.23, -9.77, 33.7], [-6.54, -11.38, 32.49], [-4.55, -0.8, 43.79], [-2.84, -1.01, 41.57], [-9.91, -10.94, 40.41], [-4.52, -0.81, 39.25], [-2.82, -1.02, 37.05], [-4.52, -0.81, 34.85], [-9.92, -10.96, 33.71], [-2.85, -1.02, 32.55], [-7.25, -2.01, 43.79], [-5.54, -2.23, 41.57], [-6.21, -0.61, 40.41], [-7.21, -2.03, 39.25], [-5.52, -2.24, 37.05], [-7.21, -2.01, 34.85], [-6.21, -0.6, 33.71], [-5.51, -2.23, 32.56], [-12.3, -1.4, 43.79], [-10.59, -1.62, 41.57], [-17.66, -11.55, 40.41], [-12.27, -1.42, 39.25], [-10.57, -1.63, 37.05], [-12.27, -1.41, 34.84], [-11.28, -0.01, 33.7], [-10.6, -1.65, 32.56], [-2.19, -2.62, 43.79], [-13.29, -2.84, 41.57], [-1.15, -1.21, 40.41], [-2.16, -2.64, 39.25], [-13.27, -2.84, 37.05], [-2.14, -2.63, 34.84], [-1.16, -1.2, 33.71], [-13.27, -2.84, 32.55]], "relaxed_positions_A": [[-9.99, -5.19, 6.61], [-6.84, -5.48, 7.68], [-8.27, -8.36, 8.4], [-11.6, -7.15, 8.58], [-8.42, -4.5, 9.38], [-11.71, -3.45, 9.68], [-8.93, -0.99, 9.87], [-10.03, -6.2, 10.23], [-12.19, -0.41, 10.92], [-6.95, -6.75, 11.36], [-10.7, -9.14, 11.47], [-7.49, -10.28, 11.71], [-10.7, -1.32, 12.68], [-7.49, -2.48, 12.86], [-10.22, -4.81, 13.15], [-9.01, -11.17, 13.45], [-7.0, -5.4, 14.29], [-12.18, -10.59, 14.59], [-8.52, -8.25, 14.89], [-11.71, -7.09, 15.05], [-8.51, -4.46, 16.01], [-11.72, -3.3, 16.17], [-8.98, -0.96, 16.47], [-10.2, -6.15, 16.77], [-12.21, -0.38, 17.61], [-7.02, -6.74, 17.91], [-10.69, -9.07, 18.2], [-7.49, -10.24, 18.36], [-10.69, -1.31, 19.33], [-7.49, -2.48, 19.49], [-10.22, -4.81, 19.79], [-9.01, -11.17, 20.09], [-7.0, -5.4, 20.92], [-12.18, -10.59, 21.22], [-8.52, -8.25, 21.52], [-11.71, -7.09, 21.68], [-8.51, -4.46, 22.65], [-11.72, -3.3, 22.81], [-8.98, -0.96, 23.1], [-10.2, -6.15, 23.4], [-12.21, -0.38, 24.24], [-7.02, -6.74, 24.54], [-10.71, -9.17, 24.51], [-7.44, -10.12, 24.75], [-10.66, -0.8, 26.16], [-7.17, -1.58, 27.04], [-9.8, -4.09, 25.88], [-8.91, -10.84, 26.57], [-6.77, -4.93, 27.04], [-3.84, 0.05, 29.27], [-8.66, -7.67, 27.32], [-12.15, -5.33, 28.04], [-7.49, -2.0, 30.55], [-10.89, -2.08, 29.25], [-8.82, -8.08, 30.54], [-8.86, -4.99, 29.44], [-3.58, -5.19, 6.61], [-13.24, -5.48, 7.68], [-14.68, -8.36, 8.4], [-5.2, -7.15, 8.58], [-14.82, -4.5, 9.38], [-5.31, -3.45, 9.68], [-2.52, -0.99, 9.87], [-3.63, -6.2, 10.23], [-5.79, -0.41, 10.92], [-13.35, -6.75, 11.36], [-17.1, -9.14, 11.47], [-13.89, -10.28, 11.71], [-4.3, -1.32, 12.68], [-13.89, -2.48, 12.86], [-3.82, -4.81, 13.15], [-15.41, -11.17, 13.45], [-13.4, -5.4, 14.29], [-18.58, -10.59, 14.59], [-14.92, -8.25, 14.89], [-5.31, -7.09, 15.05], [-14.91, -4.46, 16.01], [-5.31, -3.3, 16.17], [-2.58, -0.96, 16.47], [-3.79, -6.15, 16.77], [-5.81, -0.38, 17.61], [-13.42, -6.74, 17.91], [-17.09, -9.07, 18.2], [-13.89, -10.24, 18.36], [-4.29, -1.31, 19.33], [-13.89, -2.48, 19.49], [-3.82, -4.81, 19.79], [-15.41, -11.17, 20.09], [-13.4, -5.4, 20.92], [-18.58, -10.59, 21.22], [-14.92, -8.25, 21.52], [-5.31, -7.09, 21.68], [-14.91, -4.46, 22.65], [-5.31, -3.3, 22.81], [-2.58, -0.96, 23.1], [-3.79, -6.15, 23.4], [-5.81, -0.38, 24.24], [-13.42, -6.74, 24.54], [-17.16, -9.03, 24.76], [-13.79, -10.1, 24.97], [-4.13, -1.08, 25.98], [-13.67, -2.15, 26.82], [-3.62, -4.5, 26.11], [-15.39, -10.6, 26.78], [-12.22, -5.33, 30.45], [-6.01, -10.06, 28.53], [-15.3, -7.73, 28.91], [-5.48, -6.67, 27.99], [-15.02, -2.49, 30.52], [-4.92, -3.55, 29.17], [-5.16, -6.55, 30.51], [-11.99, -8.53, 28.88], [-9.99, -3.26, 43.72], [-8.28, -3.47, 41.49], [-8.95, -1.85, 40.33], [-9.96, -3.27, 39.18], [-8.26, -3.48, 36.98], [-9.97, -3.27, 34.78], [-8.95, -1.84, 33.62], [-8.3, -3.45, 32.5], [-4.94, -3.86, 43.72], [-3.23, -4.08, 41.49], [-3.9, -2.46, 40.33], [-4.9, -3.88, 39.18], [-3.21, -4.09, 36.98], [-4.91, -3.88, 34.75], [-3.89, -2.48, 33.57], [-3.24, -4.1, 32.41], [-7.63, -5.08, 43.72], [-5.92, -5.3, 41.49], [-6.59, -3.68, 40.33], [-7.6, -5.1, 39.18], [-5.9, -5.3, 36.98], [-7.61, -5.09, 34.77], [-6.61, -3.64, 33.61], [-5.96, -5.26, 32.48], [-12.69, -4.47, 43.72], [-10.98, -4.69, 41.49], [-11.65, -3.07, 40.33], [-12.65, -4.49, 39.18], [-10.96, -4.7, 36.98], [-12.68, -4.49, 34.74], [-11.64, -3.07, 33.61], [-10.95, -4.66, 32.49], [-15.38, -5.69, 43.72], [-13.67, -5.91, 41.49], [-14.34, -4.28, 40.33], [-15.35, -5.7, 39.18], [-13.65, -5.91, 36.98], [-15.37, -5.7, 34.73], [-14.35, -4.29, 33.51], [-13.68, -5.96, 32.42], [-5.28, -6.9, 43.72], [-16.37, -7.12, 41.49], [-4.23, -5.5, 40.33], [-5.24, -6.92, 39.18], [-16.35, -7.13, 36.98], [-5.27, -6.93, 34.73], [-4.27, -5.52, 33.57], [-16.38, -7.13, 32.43], [-10.33, -6.3, 43.72], [-8.62, -6.51, 41.49], [-9.29, -4.89, 40.33], [-10.29, -6.31, 39.18], [-8.6, -6.52, 36.98], [-10.32, -6.31, 34.76], [-9.3, -4.89, 33.67], [-8.65, -6.49, 32.51], [-13.02, -7.51, 43.72], [-11.31, -7.73, 41.49], [-11.98, -6.11, 40.33], [-12.99, -7.53, 39.18], [-11.29, -7.74, 36.98], [-13.0, -7.52, 34.74], [-12.0, -6.1, 33.58], [-11.29, -7.72, 32.4], [-15.72, -8.73, 43.72], [-14.01, -8.94, 41.49], [-14.68, -7.32, 40.33], [-15.68, -8.74, 39.18], [-13.99, -8.95, 36.98], [-15.73, -8.73, 34.74], [-14.69, -7.34, 33.6], [-14.02, -8.95, 32.51], [-5.61, -9.94, 43.72], [-16.71, -10.16, 41.49], [-17.37, -8.54, 40.33], [-5.58, -9.96, 39.18], [-16.68, -10.17, 36.98], [-5.61, -9.95, 34.73], [-17.41, -8.54, 33.54], [-16.73, -10.16, 32.46], [-7.97, -8.12, 43.72], [-6.26, -8.34, 41.49], [-6.93, -6.72, 40.33], [-7.94, -8.14, 39.18], [-6.24, -8.34, 36.98], [-7.94, -8.15, 34.74], [-6.94, -6.73, 33.56], [-6.3, -8.34, 32.37], [-10.67, -9.34, 43.72], [-8.96, -9.55, 41.49], [-9.63, -7.93, 40.33], [-10.63, -9.35, 39.18], [-8.94, -9.56, 36.98], [-10.66, -9.34, 34.77], [-9.64, -7.93, 33.64], [-9.0, -9.58, 32.48], [-13.36, -10.55, 43.72], [-11.65, -10.77, 41.49], [-12.32, -9.15, 40.33], [-13.33, -10.57, 39.18], [-11.63, -10.78, 36.98], [-13.35, -10.57, 34.76], [-12.33, -9.14, 33.6], [-11.67, -10.77, 32.52], [-9.65, -0.22, 43.72], [-7.95, -0.43, 41.49], [-15.02, -10.36, 40.33], [-9.62, -0.23, 39.18], [-7.92, -0.44, 36.98], [-9.64, -0.21, 34.76], [-15.05, -10.33, 33.6], [-7.97, -0.39, 32.43], [-8.31, -11.16, 43.72], [-6.6, -11.38, 41.49], [-7.27, -9.75, 40.33], [-8.27, -11.18, 39.18], [-6.58, -11.38, 36.98], [-8.28, -11.18, 34.74], [-7.29, -9.77, 33.55], [-6.6, -11.4, 32.45], [-4.6, -0.82, 43.72], [-2.89, -1.04, 41.49], [-9.96, -10.97, 40.33], [-4.57, -0.84, 39.18], [-2.87, -1.05, 36.98], [-4.58, -0.85, 34.76], [-10.0, -10.98, 33.65], [-2.92, -1.04, 32.46], [-7.3, -2.04, 43.72], [-5.59, -2.26, 41.49], [-6.26, -0.64, 40.33], [-7.26, -2.06, 39.18], [-5.57, -2.26, 36.98], [-7.27, -2.04, 34.76], [-6.27, -0.64, 33.59], [-5.6, -2.23, 32.45], [-12.35, -1.43, 43.72], [-10.64, -1.65, 41.49], [-17.71, -11.58, 40.33], [-12.32, -1.45, 39.18], [-10.62, -1.66, 36.98], [-12.34, -1.45, 34.75], [-11.33, -0.02, 33.6], [-10.64, -1.64, 32.52], [-2.24, -2.65, 43.72], [-13.34, -2.87, 41.49], [-1.2, -1.24, 40.33], [-2.21, -2.66, 39.18], [-13.32, -2.87, 36.98], [-2.21, -2.68, 34.72], [-1.21, -1.26, 33.56], [-13.32, -2.86, 32.39]], "largest_force_eV_per_A": 0.07}, "notes_on_the_results": {"warnings": ["KAs's bare levels, and so the dipole, are those of its partly filled plane, and may be far from a real surface's. So may the line-up, where the crystals hardly bond.", "The joined cell has rearranged, moving an atom of K in KAs by 3.2 Å, and another search could end elsewhere.", "The crystals have begun to react or mix, and the values include that. These atoms have lost at least half of their shortest bonds to their own crystal, and are bonded to the other: 5 As of KAs (from As to Ti)."]}, "run_times": ["structure search with the learned potential PET-MAD and D3 (264 atoms): 667 s on 16 vCPUs (AMD EPYC).", "r²SCAN+rVV10 potentials and edges of a bulk crystal in our DFT code (16 atoms): 16 s on 16 vCPUs (Intel Xeon).", "HSE06 band edges of a bulk crystal in our DFT code (16 atoms): 13 s on 16 vCPUs (AMD EPYC).", "r²SCAN+rVV10 relaxation of a slab in our DFT code, 4 runs (112 to 264 atoms): 78 to 2,124 s each on 16 vCPUs (AMD EPYC, Intel Xeon).", "r²SCAN+rVV10 single point of a slab in our DFT code, 2 runs (264 atoms): 380 to 400 s each on 60 vCPUs (Intel Xeon).", "r²SCAN+rVV10 single point of a slab in our DFT code, 3 runs (112 to 152 atoms): 155 to 208 s each on 16 vCPUs (Intel Xeon).", "r²SCAN+rVV10 relaxation of a slab in our DFT code (264 atoms): 721 s on 60 vCPUs (AMD EPYC).", "r²SCAN+rVV10 relaxation of a slab in our DFT code, with no result as it stopped with an error, 2 runs: 1,043 to 1,172 s each on 16 vCPUs (AMD EPYC, Intel Xeon)."]}